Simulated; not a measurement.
{"formula": "GaCr5S8", "space_group": "Cm", "property": "orbital make-up of the electronic states", "method": {"name": "r²SCAN, with Löwdin's projections of the states", "program": "our DFT code", "known_error": "In our tests on 61 crystals, our DFT code and VASP agreed within 0.05 eV on a centre and 1 point on a share nine times in ten, but another choice of orbitals often changes a share by 10 to 60% of itself, and typically moves a centre by 0.1 eV, or by 0.3 for an early metal's d and 0.7 for a metal's p."}, "notes": ["Our DFT code projects the states on free atoms' orbitals, made orthogonal by Löwdin's method, and our own script averages over energy, so counts and shares are approximate.", "A shell's centre is the mean energy of the middle 80% of its filled states, over all its element's atoms, and its marks are the means around their 10% and 90% points. Its count includes its share of the bonds, so a formally empty shell has one too.", "Energies are from the valence-band top, and states are counted down to −17 eV. A shell may have gaps between its marks, so its centre is a mean and needn't be a level. Weight in a distant band can pull a mark far out, and the centre too.", "The shares of the highest filled and the lowest empty state are means over any states that are degenerate with them. Those within 0.3 eV can differ, since a flatter band nearby can outweigh that state.", "The rest of the states lies in shells that aren't named, such as most elements' outer s, or in no orbital, as between the atoms. Most metals' empty p shells aren't projected on, so their neighbours' counts and shares take in part of that weight.", "The remaining notes are on the crystal's structure and ground state.", "r²SCAN can choose the wrong magnetic order, or give one to a crystal that really has none."], "caution": "The crystal's structure or ground state is in some doubt; see the notes after the results.", "values": {"filled_shells": {"Ga 4s": {"electrons_per_atom": 1.8, "centre_eV": -3.76, "lower_mark_eV": -6.1, "upper_mark_eV": -1.2}, "Ga 4p": {"electrons_per_atom": 0.9, "centre_eV": null, "lower_mark_eV": null, "upper_mark_eV": -1.0}, "Cr 3d": {"electrons_per_atom": 4.7, "centre_eV": -2.25, "lower_mark_eV": -5.6, "upper_mark_eV": -0.7}, "S 3p": {"electrons_per_atom": 4.6, "centre_eV": -3.09, "lower_mark_eV": -5.3, "upper_mark_eV": -0.8}}, "shares_within_0.3_eV_of_the_valence_band_top_percent": {"S 3p": 60, "Cr 3d": 35, "Ga 4s": 2, "Ga 4p": 1, "the rest": 3}, "shares_within_0.3_eV_of_the_conduction_band_bottom_percent": {"Cr 3d": 67, "S 3p": 19, "Ga 4p": 6, "the rest": 9}, "shares_of_the_highest_filled_state_percent": {"S 3p": 51, "Cr 3d": 44, "Ga 4s": 2, "Ga 4p": 1, "the rest": 3}, "shares_of_the_lowest_empty_state_percent": {"Cr 3d": 69, "S 3p": 18, "Ga 4p": 7, "the rest": 7}, "other_spins_edge_below_the_valence_band_top_eV": 0.04, "other_spins_edge_above_the_conduction_band_bottom_eV": 0.01, "top_and_bottom_have_opposite_spins": false}, "structure": {"cell": {"a": 17.942, "b": 3.461, "c": 8.553, "beta": 105.23}, "sites": [["Ga", "2a", 0, 0, 0], ["Cr", "2a", 0.1194, 0, 0.4373], ["Cr", "2a", 0.1629, 0, 0.793], ["Cr", "2a", 0.455, 0, 0.4566], ["Cr", "2a", 0.7523, 0, 0.12], ["Cr", "2a", 0.8043, 0, 0.4829], ["S", "2a", 0.0339, 0, 0.6059], ["S", "2a", 0.2219, 0, 0.3024], ["S", "2a", 0.2874, 0, 0.9673], ["S", "2a", 0.3752, 0, 0.6387], ["S", "2a", 0.5442, 0, 0.2832], ["S", "2a", 0.6254, 0, 0.947], ["S", "2a", 0.6985, 0, 0.6174], ["S", "2a", 0.8823, 0, 0.2986]], "relaxed_in": "r²SCAN", "starting_structure": "a guess, made by putting other elements into another crystal's structure, and relaxing or resizing it with learned potentials"}, "ground_state": {"method": "r²SCAN", "program": "our DFT code", "energy_above_hull_meV_per_atom": 65, "magnetic_order": "ferrimagnetic"}, "notes_on_the_results": {"notes": ["Part of Ga 4p lies far down, among the s bands, which pull its lower mark down to −13.0 eV, and can pull its centre too, which comes out at −4.84 eV, so neither is given as a value.", "The remaining notes are on the crystal's structure and ground state.", "The crystal's relaxation moved far from the starting structure.", "The crystal's relaxation began in space group C2/m with 14 atoms in the primitive cell, and didn't keep that symmetry.", "The crystal lies 65 meV per atom above another structure of this formula, one built by analogy with a form of CuGaCr₄S₈, in space group F-43m.", "Without a U, the gap in r²SCAN of a compound with moments on an open d shell can be several times too narrow."]}, "run_times": {"this_property": ["Our DFT code, r²SCAN single point with density of states (14 atoms, 192 k-points, 1,792-point k-mesh for the density of states, spin-polarised): 3.6 min on 16 vCPUs (AMD EPYC)."]}}